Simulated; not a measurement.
{"material": "amorphous Sb₂₅Si₇Se₅₅.₁Te₁₂.₉", "family": "chalcogenide glasses", "design": {"Ge": 0, "As": 0, "Sb": 25, "Si": 7, "Ga": 0, "chalcogens": {"Se": 81, "Te": 19}}, "nominal_atomic_percent": {"Sb": 25, "Si": 7, "Se": 55.08, "Te": 12.92}, "method": "One small cell of this glass. Two learned potentials were used, both NEPs fitted to r²SCAN-D3. The second is the first, fitted further with 1,739 structures of Sb with S, Se or Te. The second quenched this cell from the melt, at the density of its own larger glasses. The first's quench, which is also among the runs, only gave the glass's own record its density. r²SCAN-D3 in the DFT code relaxed the atoms without spin, with the volume held, and HSE06 was run on the result. A gap lies between a cell's highest filled and lowest empty levels at Γ. The gap without tail states leaves about four orbitals per hundred atoms out of each band. The formation energy is from the elements' crystals, with no correction. The quench is many orders of magnitude faster than any real melt's, and the glass has no hydrogen or pores, so a deposited film may be denser or lighter. This composition may crystallise or unmix when it is really melted. The potentials' structures are approximate, which can leave the gaps a little too narrow, and the second's haven't been compared with measurements. No glass with Sb and without Ge was compared with measurements.", "check_against_measurements": "None of these values has been checked against measurements.", "atoms_in_the_cell": {"Sb": 20, "Se": 44, "Si": 5, "Te": 11}, "shows_crystalline_order": false, "formation_energy_ev_per_atom": -0.168, "r2scan_gap_ev": null, "r2scan_gap_without_tail_states_ev": 1.498, "hse06_gap_ev": null, "hse06_gap_without_tail_states_ev": 1.92, "relaxation": {"converged": true, "largest_force_left_ev_per_angstrom": 0.048}, "structure_from_the_learned_potential": {"cubic_cell_side_angstrom": 13.637, "positions_angstrom": {"Sb": [[1.497, 11.668, 10.901], [2.116, 0.434, 8.133], [5.521, 13.108, 9.742], [4.222, 0.134, 1.023], [6.45, 8.058, 7.542], [6.729, 5.634, 11.533], [10.033, 11.848, 0.577], [4.096, 8.537, 4.641], [9.133, 6.996, 5.254], [13.102, 10.042, 7.949], [0.678, 4.444, 8.886], [0.9, 7.392, 1.049], [1.382, 11.947, 4.649], [4.9, 2.823, 8.458], [11.269, 4.975, 2.764], [9.35, 11.856, 5.722], [12.235, 3.699, 12.144], [6.21, 3.605, 1.008], [2.275, 4.254, 12.509], [2.889, 4.95, 2.933]], "Se": [[4.342, 11.922, 2.984], [8.819, 5.017, 3.634], [3.951, 1.761, 3.067], [11.6, 7.565, 4.584], [9.628, 10.365, 11.213], [3.244, 6.587, 0.324], [1.567, 0.028, 0.989], [6.911, 1.648, 9.593], [10.44, 2.812, 1.409], [0.87, 3.524, 1.965], [3.05, 5.158, 10.212], [8.095, 3.921, 12.891], [3.546, 10.517, 12.036], [6.44, 7.339, 13.516], [10.133, 5.611, 7.229], [7.195, 12.908, 4.685], [12.916, 5.733, 10.645], [7.107, 1.152, 1.575], [12.41, 3.925, 4.892], [2.223, 11.44, 8.373], [3.29, 0.698, 10.515], [8.117, 11.586, 8.049], [0.708, 0.839, 4.626], [8.886, 6.609, 10.432], [5.546, 6.41, 4.036], [0.257, 6.549, 7.299], [4.454, 2.749, 12.881], [3.963, 7.094, 7.278], [2.889, 4.086, 5.478], [13.423, 9.552, 11.072], [0.664, 2.262, 11.529], [10.676, 8.962, 7.882], [10.746, 13.057, 2.774], [12.191, 12.584, 12.883], [1.385, 7.003, 3.589], [12.706, 11.342, 5.735], [6.049, 9.413, 9.708], [5.952, 9.922, 5.839], [12.056, 1.186, 1.927], [4.347, 0.788, 6.864], [1.583, 9.92, 1.031], [6.444, 4.294, 6.896], [10.139, 0.628, 6.404], [11.812, 12.243, 9.119]], "Si": [[11.77, 11.143, 11.2], [9.989, 10.782, 9.005], [1.725, 1.518, 2.685], [4.694, 5.372, 5.916], [12.095, 5.842, 6.083]], "Te": [[5.103, 9.766, 1.866], [12.098, 2.482, 8.167], [8.149, 1.562, 5.188], [13.427, 10.814, 2.578], [10.509, 6.862, 12.325], [10.443, 2.452, 10.302], [7.795, 10.065, 2.597], [3.823, 8.519, 10.504], [8.736, 8.007, 0.787], [8.333, 0.398, 13.016], [6.342, 12.182, 12.372]]}}, "structure_relaxed_by_dft": {"cubic_cell_side_angstrom": 13.637, "positions_angstrom": {"Sb": [[1.46, 11.381, 11.087], [1.854, 0.009, 8.148], [5.2, 13.219, 9.389], [4.555, 0.34, 0.877], [6.182, 8.373, 7.245], [7.361, 5.718, 11.512], [9.35, 11.498, 0.328], [3.763, 8.904, 4.642], [8.799, 6.614, 4.051], [12.872, 9.601, 7.666], [0.537, 3.233, 9.321], [0.994, 7.44, 0.81], [1.609, 11.933, 4.769], [4.39, 3.027, 8.512], [11.383, 4.229, 2.457], [8.713, 12.399, 5.918], [11.978, 3.667, 12.186], [6.578, 3.767, 1.27], [2.717, 4.191, 12.408], [3.001, 4.9, 2.933]], "Se": [[4.565, 12.212, 2.964], [8.943, 4.064, 3.334], [4.14, 1.731, 3.13], [11.229, 7.451, 3.53], [9.692, 10.017, 11.062], [3.301, 6.468, 0.04], [1.857, 0.114, 0.684], [6.44, 1.859, 9.549], [11.527, 1.815, 1.358], [1.067, 3.474, 1.896], [3.679, 5.093, 10.151], [8.542, 4.291, 13.303], [3.667, 10.412, 12.098], [6.956, 7.833, 13.045], [9.712, 6.222, 6.497], [7.232, 0.817, 5.522], [13.535, 5.287, 10.835], [7.413, 1.272, 1.64], [12.47, 4.18, 4.879], [2.192, 11.078, 8.615], [3.018, 0.646, 10.436], [8.134, 12.255, 8.543], [0.797, 0.786, 4.363], [9.521, 6.607, 10.415], [5.319, 6.77, 4.228], [13.45, 7.22, 6.642], [4.975, 2.932, 12.954], [3.705, 7.426, 7.339], [2.645, 4.356, 5.542], [13.488, 9.285, 11.2], [13.627, 1.717, 11.271], [10.271, 9.602, 7.383], [9.675, 12.383, 2.762], [11.912, 11.796, 13.472], [1.395, 6.925, 3.321], [12.826, 11.44, 5.758], [6.35, 9.183, 9.683], [5.377, 10.478, 5.995], [11.688, 0.003, 2.843], [4.051, 0.277, 6.88], [1.674, 9.951, 0.986], [6.094, 4.536, 7.1], [10.769, 0.291, 6.449], [11.867, 12.316, 9.638]], "Si": [[11.791, 10.834, 11.428], [9.982, 11.108, 9.072], [1.951, 1.439, 2.499], [4.417, 5.647, 6.053], [11.744, 6.292, 5.457]], "Te": [[4.972, 9.846, 2.049], [11.591, 3.59, 8.1], [9.11, 2.204, 6.779], [0.114, 10.37, 3.025], [11.025, 6.822, 12.424], [10.07, 2.798, 10.239], [7.61, 9.823, 2.864], [4.305, 8.249, 10.894], [9.13, 8.032, 0.783], [8.248, 0.533, 12.908], [6.28, 12.339, 12.227]]}}, "notes_on_the_results": {"why_null": "Values of r2scan_gap_ev and hse06_gap_ev that aren't known to be sound are left out."}, "run_times": ["the first learned potential's quench at 0.5 K/ps in LAMMPS, 4 melts to a run, 4 runs (399 to 401 atoms): 5,718 to 6,233 s each on 4 vCPUs (AMD EPYC).", "the second learned potential's quench at 0.5 K/ps in LAMMPS, 16 melts to a run: 4,526 s on 16 vCPUs (Intel Xeon).", "the second learned potential's quench of small cells in LAMMPS, 6 cells to a run: 129 s on 8 vCPUs (AMD EPYC).", "r²SCAN-D3 relaxation of the atoms in the DFT code, 6 cells to a run: 740 s on 16 vCPUs (Intel Xeon).", "HSE06 single point, 6 cells to a run: 264 s on 16 vCPUs (Intel Xeon).", "r²SCAN-D3 single point, 6 cells to a run: 87 s on 16 vCPUs (AMD EPYC)."]}